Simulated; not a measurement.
{"material": "amorphous Al₅₅Si₄₅ oxide", "family": "silicate, aluminate and oxynitride glasses", "design": {"Al": 55, "Mg": 0, "Sr": 0, "La": 0, "Y": 0, "Sc": 0, "Ta": 0, "Ti": 0, "nitrogen": 0}, "nominal_atomic_percent": {"Al": 20.18, "Si": 16.51, "O": 63.3}, "method": "One small cell of this glass, which a learned potential quenched from the melt. r²SCAN in the DFT code relaxed the atoms without spin, in a cell whose volume the potential had set, and HSE06 was run on the result. A gap lies between a cell's highest filled and lowest empty levels at Γ, so tail and defect states count. The formation energy is from the elements' crystals and O₂ and N₂ molecules, with no correction. The quench is many orders of magnitude faster than any real melt's, and the glass has no hydrogen or pores, so a deposited film may be denser or lighter. This composition may crystallise or unmix when it is really melted.", "check_against_measurements": "None of these values has been checked against measurements.", "atoms_in_the_cell": {"Al": 16, "O": 50, "Si": 13}, "shows_crystalline_order": false, "formation_energy_ev_per_atom": -2.991, "r2scan_gap_ev": 4.478, "hse06_gap_ev": 5.599, "relaxation": {"converged": true, "steps": 5, "energy_change_ev": -0.087, "largest_force_left_ev_per_angstrom": 0.049}, "structure_from_the_learned_potential": {"cubic_cell_side_angstrom": 10.138, "positions_angstrom": {"Al": [[0.685, 2.402, 6.001], [2.17, 5.654, 0.386], [2.28, 3.567, 4.165], [3.045, 0.583, 5.098], [2.298, 6.914, 3.2], [7.213, 6.421, 0.771], [5.015, 2.474, 8.052], [4.092, 3.734, 2.22], [8.864, 6.727, 6.449], [8.213, 1.426, 4.717], [8.612, 9.739, 6.889], [6.639, 0.061, 2.776], [4.319, 5.667, 8.026], [6.906, 0.456, 9.549], [9.639, 1.525, 9.328], [9.199, 4.509, 0.767]], "O": [[3.977, 4.966, 6.474], [0.538, 3.655, 4.621], [6.675, 0.23, 1.087], [3.654, 1.616, 8.6], [1.368, 7.792, 4.332], [7.302, 0.293, 5.919], [6.134, 8.681, 3.419], [7.684, 7.968, 7.171], [5.235, 7.061, 7.762], [8.496, 0.407, 8.535], [9.342, 4.391, 2.496], [5.669, 2.306, 6.49], [5.082, 4.203, 8.882], [3.803, 7.539, 2.675], [6.417, 2.211, 9.24], [0.717, 4.874, 9.86], [0.859, 0.758, 2.703], [2.738, 0.766, 0.784], [5.16, 6.399, 4.53], [2.574, 5.43, 4.234], [5.417, 3.155, 1.325], [9.256, 1.28, 0.858], [1.086, 1.047, 8.892], [0.772, 3.457, 7.381], [2.359, 2.228, 5.355], [6.021, 9.588, 8.444], [2.924, 6.411, 9.057], [9.567, 1.161, 5.94], [9.212, 3.302, 9.343], [1.777, 9.887, 5.887], [9.361, 5.621, 7.743], [6.936, 7.488, 9.651], [8.206, 3.15, 4.557], [6.268, 1.294, 4.032], [4.535, 0.079, 5.79], [6.191, 6.426, 2.117], [8.94, 5.725, 4.97], [2.544, 2.769, 2.535], [2.837, 9.194, 8.941], [8.472, 0.368, 3.236], [9.734, 8.39, 6.191], [4.302, 3.859, 4.001], [9.733, 8.863, 1.56], [0.722, 7.752, 9.492], [3.333, 0.448, 3.381], [7.332, 4.646, 0.294], [9.018, 6.416, 0.836], [3.342, 4.981, 1.351], [1.354, 6.781, 1.618], [1.852, 7.539, 7.031]], "Si": [[4.135, 5.234, 4.91], [5.826, 0.971, 5.595], [2.583, 0.656, 9.288], [2.391, 1.118, 2.302], [10.112, 4.371, 8.396], [9.603, 0.285, 2.047], [2.103, 7.821, 8.589], [0.079, 7.525, 0.838], [6.4, 8.031, 8.246], [5.33, 7.329, 3.149], [9.209, 4.333, 4.129], [1.208, 8.418, 5.781], [6.108, 3.598, 10.106]]}}, "structure_relaxed_by_dft": {"cubic_cell_side_angstrom": 10.138, "positions_angstrom": {"Al": [[0.711, 2.394, 6.019], [2.182, 5.664, 0.4], [2.275, 3.557, 4.169], [3.061, 0.565, 5.084], [2.287, 6.929, 3.219], [7.178, 6.424, 0.782], [5.016, 2.469, 8.031], [4.091, 3.724, 2.221], [8.861, 6.741, 6.455], [8.208, 1.449, 4.715], [8.616, 9.77, 6.896], [6.655, 0.052, 2.775], [4.323, 5.663, 8.003], [6.899, 0.435, 9.543], [9.652, 1.523, 9.345], [9.192, 4.521, 0.776]], "O": [[3.953, 4.933, 6.469], [0.538, 3.645, 4.63], [6.724, 0.191, 1.079], [3.648, 1.618, 8.585], [1.327, 7.801, 4.335], [7.309, 0.308, 5.919], [6.144, 8.68, 3.423], [7.664, 7.963, 7.164], [5.215, 7.062, 7.698], [8.498, 0.407, 8.564], [9.377, 4.414, 2.5], [5.662, 2.295, 6.471], [5.075, 4.204, 8.877], [3.789, 7.572, 2.72], [6.406, 2.208, 9.234], [0.729, 4.874, 9.873], [0.883, 0.717, 2.758], [2.701, 0.775, 0.77], [5.166, 6.399, 4.545], [2.577, 5.436, 4.232], [5.391, 3.123, 1.307], [9.341, 1.326, 0.89], [1.081, 1.042, 8.842], [0.798, 3.48, 7.387], [2.376, 2.215, 5.355], [6.009, 9.577, 8.436], [2.927, 6.41, 9.054], [9.562, 1.185, 5.953], [9.215, 3.315, 9.337], [1.788, 9.886, 5.895], [9.364, 5.642, 7.766], [6.883, 7.454, 9.639], [8.195, 3.168, 4.529], [6.279, 1.298, 4.027], [4.547, 0.048, 5.768], [6.149, 6.408, 2.121], [8.954, 5.727, 4.985], [2.536, 2.766, 2.531], [2.835, 9.193, 8.919], [8.484, 0.372, 3.24], [9.74, 8.412, 6.227], [4.289, 3.845, 4.007], [9.734, 8.889, 1.522], [0.721, 7.75, 9.488], [3.36, 0.44, 3.366], [7.318, 4.632, 0.32], [8.997, 6.435, 0.84], [3.366, 4.987, 1.346], [1.352, 6.788, 1.617], [1.85, 7.526, 7.016]], "Si": [[4.141, 5.229, 4.902], [5.822, 0.953, 5.58], [2.578, 0.651, 9.277], [2.393, 1.11, 2.308], [10.122, 4.381, 8.402], [9.625, 0.298, 2.069], [2.098, 7.814, 8.578], [0.076, 7.533, 0.838], [6.378, 8.02, 8.227], [5.323, 7.336, 3.162], [9.215, 4.34, 4.138], [1.198, 8.43, 5.786], [6.095, 3.583, 10.109]]}}, "run_times": ["a learned potential's quench at 7 K/ps in LAMMPS, 4 melts to a run, 4 runs (398 to 403 atoms): 3,744 to 4,692 s each on 4 vCPUs (AMD EPYC).", "a learned potential's quench of 6 small cells in LAMMPS (79 atoms): 255 s on 4 vCPUs (AMD EPYC).", "r²SCAN relaxation, 6 runs (79 atoms): 12 to 84 s each on 16 vCPUs (AMD EPYC, Intel Xeon).", "r²SCAN single point, 6 runs (79 atoms): 5 to 10 s each on 16 vCPUs (AMD EPYC, Intel Xeon).", "HSE06 single point, 6 runs (79 atoms): 17 to 39 s each on 16 vCPUs (AMD EPYC, Intel Xeon)."]}